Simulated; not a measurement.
{"property": "nucleation of a metal on a surface: a small cluster, flat against heaped", "metal": "Au", "atoms": 4, "substrate": "bare cubic TaN(100), distorted", "series": ["Au clusters on bare cubic TaN(100), distorted, by the number of atoms", "Clusters of 4 atoms on bare cubic TaN(100), distorted, by the metal", "Clusters of 4 Au atoms, by the substrate"], "slab": "The slab was cut from the bulk crystal, with 3 atomic layers. The lowest is held at the bulk's places. Its cell has 96 atoms. Real cubic TaN has vacancies. This perfect, thin slab distorts, which in r²SCAN+rVV10 lifts one top N in four and lowers the energy by about 0.17 eV for each top Ta. That pattern is this cell's, not a measured one, and another functional or an adsorbate can change it. ", "method": "Plane-wave PAW DFT, with a dipole correction, a 3×3 k-mesh and 0.15 eV of Gaussian smearing, from which the energies are extrapolated to none. PBEsol (cutoff 510 eV) chose the structures. r²SCAN+rVV10 (510 eV) and RPBE (510 eV) relaxed those again wherever they give a value, with no wider search. All are on r²SCAN+rVV10's lattice. In the DFT code each final energy had a search for lower electronic states with collinear spins, which doesn't try every magnetic order. There is no spin–orbit, zero-point or thermal term, and no vibrations were calculated. The free atom is in each method's lowest state, which needn't be the real atom's.", "search": "The learned potentials PET-MAD-S v1.6.0 and PET-OMat-S v1.0.0 (with D3) and a third one relaxed 470 random, grown and altered starts, and any that split or came within 4.3 Å of its periodic image was dropped. PBEsol at 450 eV on a 2×2 k-mesh shifted off Γ began to relax 17 of their low structures, and went on with 8, of which 4 had the full settings. A potential also chose some of the relaxations' steps, but every structure here ends on DFT's own forces (at most 0.06 eV/Å, or 0.08 in the other relaxed methods).", "definitions": "A cluster is heaped if an atom sits on top of others, or stands over 1.2 Å above one and clearly further from the slab, so an upright one counts. Any other is called flat, and can be tilted, puckered or even three-dimensional. Either may be a saddle. One under which a bond of the slab has parted counts apart, as reacted. Reactions, alloying and defects weren't searched for. But for their difference, the energies are of the lower of flat and heaped, and a positive binding is a gain.", "known_errors": "This method missed our own marks against measurements. In r²SCAN+rVV10, dimers' binding on metals had a median error of 47% (0.09 eV; always guessing the measured median gives 34%), too strong in 6 of 14, with the right sign in 10 of 11 changes over 0.1 eV. Lone atoms' binding, nearly all on metals, had a median error of 26% (0.53 eV; always guessing the measured median gives 15%), too strong in 21 of 26, with the right sign in 48 of 62 changes over 0.1 eV. Whether the flat cluster of six is the lower gave the observed wetting in 50 of 59 pairs, and wrongly said 'wets' in 9 and 'does not wet' in 0, while guessing that metals alone are wetted gets 50. No nitride, silica or passivated face was among these. A search of twice the effort from another seed, on 25 random pairs of this sort, ended over 0.1 eV lower for 8 of 129 structures and as much higher for 1 (by at most 1.2 eV, or 11% of that one's binding against free atoms). It found 6 forms that the first hadn't, and missed 3. With a denser mesh (and a metal one layer thicker) or a wider sheet, the binding per atom of 12 clusters of four against free atoms moved by at most 0.09 eV (2%). Heaped less flat moved by at most 0.11 eV (10% of its mean size), but for one case whose new search missed the lowest heap, by 2.0 eV.", "doubts": ["Some of these results are doubtful; see the notes after them."], "energies_eV": {"binding per atom, against lone adatoms": {"PBEsol": 0.27}, "binding of the last atom, against a lone adatom": {"PBEsol": 0.37}, "energy per atom over the bulk metal": {"PBEsol": 0.4}, "binding per atom, against free atoms": {"PBEsol": 3.33}, "binding against two clusters, of 2 and 2 atoms": {"PBEsol": 0.44}}, "agreement_on_the_sign": {"binding per atom, against lone adatoms": "all 3 methods agree"}, "structures_in_PBEsol": {"surface_cell_ang": [[12.41, 0.0], [0.0, 12.41]], "flat": {"shape": "planar", "raised_atoms": 0, "distances_between_neighbours_ang": [2.83, 2.83, 2.83, 2.86, 2.86], "each_atom's_nearest_in_the_slab_ang": ["N 2.62, Ta 2.82, Ta 2.82", "Ta 2.65", "N 2.63, Ta 2.82, Ta 2.83", "Ta 2.65"], "heights_over_the_clean_slab's_highest_atom_but_H_ang": [2.0, 2.32, 2.03, 2.32], "largest_move_of_a_slab_atom_but_H_ang": 0.38, "bader_charge_e": -1.64, "atoms'_Hirshfeld_moments_muB": [0.0, 0.0, 0.0, 0.0], "moment_of_the_cell_muB": 0.0, "work_function_eV": 4.19, "binding_within_the_cluster_lifted_off_and_frozen_eV": 6.49, "binding_of_that_frozen_cluster_to_the_slab_eV": 6.85, "distance_to_its_periodic_image_ang": 7.5, "atoms_from_its_middle_ang": ["Au -2.44 0.00 -0.17", "Au -0.01 -1.42 0.15", "Au 2.46 0.00 -0.13", "Au -0.01 1.42 0.15"], "nearest_slab_atoms_ang": ["N -1.52 0.00 -2.62", "N 1.38 0.00 -2.53", "Ta 0.01 -1.68 -2.49", "Ta 0.01 1.68 -2.49", "Ta -3.22 1.44 -2.46", "Ta -3.22 -1.44 -2.46", "Ta 3.00 1.47 -2.49", "Ta 3.00 -1.47 -2.49", "N -4.82 0.00 -2.25", "N 4.66 0.00 -2.47", "N 1.61 -3.15 -2.24", "N 1.61 3.14 -2.24"]}, "heaped": {"shape": "three-dimensional", "raised_atoms": 1, "distances_between_neighbours_ang": [2.69, 2.69, 2.74, 2.99, 3.0], "each_atom's_nearest_in_the_slab_ang": ["Ta 2.69, Ta 2.76, N 3.06, N 3.08", "Ta 2.70, Ta 2.77, N 2.94, N 3.05", "Ta 2.70, Ta 2.75, N 2.96, N 3.07", "Ta 3.56"], "heights_over_the_clean_slab's_highest_atom_but_H_ang": [2.21, 2.21, 2.18, 3.93], "largest_move_of_a_slab_atom_but_H_ang": 0.86, "bader_charge_e": -1.66, "atoms'_Hirshfeld_moments_muB": [0.0, 0.0, 0.0, 0.0], "moment_of_the_cell_muB": 0.0, "work_function_eV": 4.12, "binding_within_the_cluster_lifted_off_and_frozen_eV": 5.96, "binding_of_that_frozen_cluster_to_the_slab_eV": 6.85, "distance_to_its_periodic_image_ang": 8.3, "atoms_from_its_middle_ang": ["Au 0.01 1.62 -0.42", "Au -2.07 -0.55 -0.42", "Au 2.05 -0.56 -0.45", "Au 0.00 -0.51 1.30"], "nearest_slab_atoms_ang": ["Ta -0.02 2.60 -2.93", "Ta -3.05 -0.60 -2.93", "Ta 3.14 -0.58 -2.92", "Ta -0.01 -0.43 -2.27", "N -1.48 -2.14 -2.83", "N 1.55 -2.16 -2.90", "N -1.59 1.06 -2.97", "N 1.61 1.09 -2.99"]}}, "lone_adatom": {"binding_against_the_free_atom_eV": {"PBEsol": 3.07}, "in_PBEsol": {"each_atom's_nearest_in_the_slab_ang": ["Ta 2.79, Ta 2.80, N 2.87, N 2.89"], "heights_over_the_clean_slab's_highest_atom_but_H_ang": [2.07], "largest_move_of_a_slab_atom_but_H_ang": 0.22, "atoms'_Hirshfeld_moments_muB": [0.0], "moment_of_the_cell_muB": 0.0, "work_function_eV": 3.63}}, "free_atom's_unpaired_electrons": {"PBEsol": 1.0}, "bulk_metal_cohesive_energy_eV": {"PBEsol": 3.73}, "clean_slab_in_PBEsol": {"work_function_eV": 3.39}, "other_runs": "Those of the lone adatom, the clean slab and the other references are in this pair's record of two atoms, and each smaller cluster's in its own.", "notes_on_the_results": {"doubts": ["With 4 Au a learned potential gave a lower structure that came too near its periodic image, such as an endless chain, so a larger cell may hold a lower and longer shape.", "The clean slab is magnetic in r²SCAN+rVV10, which may be an artefact, and the energies there include whatever of that magnetism the metal quenches."]}, "run_times": ["relaxations with a learned potential, and not DFT, 5 runs (100 atoms): 1 to 19 s each on one shared H100.", "search for a cluster's structures on the learned potential PET-MAD-S v1.6.0 (100 atoms): 710 s on 8 vCPUs (AMD EPYC).", "search for a cluster's structures on the learned potential PET-OMat-S v1.0.0 (100 atoms): 423 s on 8 vCPUs (AMD EPYC).", "PBEsol points of a first look at a cluster, in the DFT code, 6 runs (100 atoms): 150 to 201 s each on 8 vCPUs (AMD EPYC, Intel Xeon).", "PBEsol points of a first look at a cluster (first steps chosen on PET-MAD-S v1.6.0, corrected to them), in the DFT code, 7 runs (100 atoms): 187 to 273 s each on 8 vCPUs (AMD EPYC, Intel Xeon).", "PBEsol points of a first look at a cluster (first steps chosen on PET-OMat-S v1.0.0, corrected to them), in the DFT code, 4 runs (100 atoms): 179 to 293 s each on 8 vCPUs (AMD EPYC, Intel Xeon).", "PBEsol points that relax a cluster (first steps chosen on PET-OMat-S v1.0.0, corrected to them), in the DFT code, 2 runs (100 atoms): 132 to 242 s each on 8 vCPUs (AMD EPYC, Intel Xeon).", "PBEsol points that relax a cluster (first steps chosen on PET-MAD-S v1.6.0, corrected to them), in the DFT code (100 atoms): 351 s on 8 vCPUs (AMD EPYC).", "PBEsol points that relax a cluster, with the search for lower states, in the DFT code, 2 runs (100 atoms): 846 to 1,106 s each on 32 vCPUs (AMD EPYC, Intel Xeon).", "PBEsol points that relax a cluster, with the search for lower states (first steps chosen on PET-MAD-S v1.6.0, corrected to them), in the DFT code (100 atoms): 993 s on 32 vCPUs (Intel Xeon).", "PBEsol points that relax a cluster, with the search for lower states (first steps chosen on PET-OMat-S v1.0.0, corrected to them), in the DFT code (100 atoms): 859 s on 32 vCPUs (AMD EPYC).", "r²SCAN+rVV10 points that relax a cluster, with the search for lower states, in the DFT code (100 atoms): 5,664 s on 32 vCPUs (AMD EPYC).", "RPBE points that relax a cluster, with the search for lower states, in the DFT code (100 atoms): 3,361 s on 32 vCPUs (Intel Xeon).", "PBEsol single points of a cluster lifted off its slab, with the search for lower states, in the DFT code, 2 runs (4 atoms): 20 to 33 s each on 8 vCPUs (AMD EPYC).", "r²SCAN+rVV10 points that relax a cluster, with the search for lower states (first steps chosen on PET-MAD-S v1.6.0, corrected to them), in the DFT code (100 atoms): 6,371 s on 32 vCPUs (AMD EPYC).", "RPBE points that relax a cluster, with the search for lower states (first steps chosen on PET-MAD-S v1.6.0, corrected to them), in the DFT code (100 atoms): 2,570 s on 32 vCPUs (Intel Xeon)."]}